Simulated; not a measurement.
{"formula": "Y2Pd15Ag2", "space_group": "R-3m", "property": "plasma frequency and Fermi velocity", "method": {"name": "r²SCAN", "program": "The DFT code and BoltzTraP2 26.3.1", "known_error": "In our tests on 28 metals, its plasma frequencies missed the measured ones by 13% in the median and were mostly too high, most of all in the magnets Fe and FeSn, at 1.7 and 2.6 times the measured."}, "notes": ["BoltzTraP2 interpolated the bands from 13720 irreducible k-points. The sums over the Fermi surface are at 300 K, without spin–orbit coupling. The plasma frequency is Drude's, unscreened. All electrons are taken to have one mean free path λ, which isn't calculated. Correlations that make electrons heavier are left out."], "structure": {"cell": {"a": 9.052, "c": 13.593}, "sites": [["Y", "6c", 0, 0, 0.3448], ["Pd", "9d", 0.5, 0, 0.5], ["Pd", "18f", 0.3174, 0, 0], ["Pd", "18h", 0.1639, 0.8361, 0.4924], ["Ag", "6c", 0, 0, 0.0982]], "relaxed_in": "r²SCAN", "starting_structure": "a guess, made by putting other elements into a known structure and scaling its cell"}, "values": {"plasma_frequency_eV": 3.58, "rms_fermi_velocity_1e5_m_per_s": 2.79, "resistivity_times_mean_free_path_1e-16_ohm_m2": 13.4, "lowest_plasma_frequency_eV": 3.54, "highest_plasma_frequency_eV": 3.6, "resistivity_times_mean_free_path_along_best_axis_1e-16_ohm_m2": 12.8, "resistivity_times_mean_free_path_along_worst_axis_1e-16_ohm_m2": 13.7}, "ground_state": {"method": "r²SCAN", "program": "dft", "energy_above_hull_meV_per_atom": 67, "magnetic_order": "none"}, "notes_on_the_results": {"notes": ["The plasma frequency is 3.60 eV in the ab plane and 3.54 along c, with a root mean square of 3.58. On their own k-mesh, these sums have 1.06 states per eV and atom at the Fermi level.", "The resistivity times λ is 13.7 × 10⁻¹⁶ Ω m² in the ab plane and 12.8 along c, with a harmonic mean of 13.4."]}, "run_times": {"this_property": ["r²SCAN single point with band energies, 48 runs (19 atoms, 175 k-points): from 16 s (bands at 35 k-points) to 3.0 min (bands at 498 k-points) on 16 vCPUs (Intel Xeon), summing to 81 min.", "BoltzTraP2, band interpolation and Boltzmann transport, 5 runs (19 atoms, 10 bands): from 3 s (35 irreducible k-points) to 13 s (1,353 irreducible k-points) on 4 vCPUs (Intel Xeon), summing to 29 s.", "BoltzTraP2, band interpolation and Boltzmann transport, 2 runs (19 atoms, 10 bands): 63 s (3,984 irreducible k-points) and 17 min (13,720 irreducible k-points) on 32 vCPUs (Intel Xeon).", "Together these used 32 vCPU-hours."]}}